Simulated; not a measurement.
{"property": "how strain changes a point defect's energies", "host": "α-Al2O3", "formula": "Al2O3", "defect": "Ca on a site of Al paired with Hf on a site of Al", "symbol": "Ca_Al–Hf_Al", "method": "Plane-wave PAW DFT, in a supercell of 190 sites with one k-point away from Γ, Gaussian smearing of 0.01 eV and no symmetry, at 0 K and without vibrations, dispersion or spin–orbit coupling. Each charge starts from its own lowest site, structure and spin, which a search of many sites, rebonded shapes and random moves had found in r²SCAN and HSE06, without strain and with an older build. HSE06 relaxed the atoms to 0.005 eV/Å without strain, and to 0.01 at each strain of the series. DD-r²SCAN and r²SCAN each moved the atoms again, without strain. Each method has its own lattice and elastic constants, and its cutoff's middle is 510 eV in HSE06, 570 eV in DD-r²SCAN and 570 eV in r²SCAN. DD-r²SCAN is a dielectric-dependent global hybrid on r²SCAN, whose 32.2% of exact exchange is the inverse of r²SCAN's optical permittivity. G₀W₀ gives only the slope of the host's gap, on r²SCAN's orbitals and lattice and among 4×4×4 k-points. Each relaxed cell was searched for lower electronic states, with an open shell's net spin held. A strained one starts from the unstrained structure and magnetic order, so another form may come lower under strain. Dipoles come from the stress less the perfect supercell's, averaged over the defect's own symmetry. Charged formation energies have Kumagai and Oba's correction, with r²SCAN's static permittivity and its slope in the strain. Their dipoles take the band edge's own slope, in place of the program's estimated offset.", "known_error": "Against measurements, and as a share of their mean size, HSE06 missed the volumes of 12 dopants in Si, Ge, GaAs and diamond by 20% on average, the pressure shifts of 16 levels in Si, Ge, GaAs and InP by 19%, and the traceless dipoles of 6 defects in Si and diamond by 26%, with every clear sign right. Most of those levels' shifts are largely the band's own. No other host was checked, and so no oxide or nitride.", "definitions": "Strain and stress are positive in tension. The conventional cell's a lies along x and its b in the plane of x and y, and tensors are listed as xx, yy, zz, yz, xz and xy. The elastic dipole is minus the formation energy's slope in the strain, with the atoms' chemical potentials fixed. The relaxation volume is that energy's slope in the pressure, where 1 Å³ is 6.24 meV/GPa. It's the crystal's change of volume at a fixed number of sites. An atom's listed neighbours are only its nearest, and may leave out bonds that are over about a tenth longer. A charged defect's values depend on where its electrons go, and have the Fermi level tied to the valence band's top unless they name the conduction band. Where a strain splits either edge, dipoles and slopes take its mean, while the series takes the highest valence state and the lowest conduction one. Under biaxial strain the crystal is a film on the named plane with a free face, and under uniaxial stress a bar along the named direction with free sides, both by linear elasticity. Slopes are for the printed orientation under each equivalent plane or direction. The series takes at each sign the one that lowers the energy most, as if the defect could turn. Each charge is oriented and turned by itself, so the difference of two charges' printed slopes needn't be a level's. The values hold only for the printed form and its copies under the host's symmetry. Any form on an unlike site or along an unlike bond wasn't strained, though it can lie close in energy and have slopes of the other sign.", "notes": ["By the search it can also take the charge -2 and +2, at which it wasn't strained.", "All the methods share a supercell and k-point that needn't have the host's symmetry. Where an unpaired electron has nearly equal orbitals to choose from, that can pick one or turn the dipole."], "host_crystal": {"space_group": "R-3c", "a_b_c_Å": {"HSE06": [4.753, 4.753, 12.98], "DD-r²SCAN": [4.719, 4.719, 12.89], "r²SCAN": [4.759, 4.759, 12.996]}, "volume_per_atom_Å3": {"HSE06": 8.46, "DD-r²SCAN": 8.29, "r²SCAN": 8.5}, "bulk_modulus_GPa": {"HSE06": 258, "DD-r²SCAN": 277, "r²SCAN": 255}, "elastic_constants_in_HSE06_GPa": {"C11": 500, "C12": 166, "C13": 121, "C14": 21, "C24": -21, "C33": 503, "C44": 150, "C56": 21, "C66": 167}, "band_gap_eV": {"HSE06": 8.17, "DD-r²SCAN": 10.51, "r²SCAN": 7.15}, "gap_under_pressure_meV_per_GPa": {"HSE06": 51.3, "DD-r²SCAN": 50.2, "r²SCAN": 49.6, "G₀W₀": 56.8}, "dipole_to_add_per_unit_charge_for_the_conduction_band_in_HSE06_eV": [17.6, 17.6, 5.3, 0.0, 0.0, 0.0]}, "states": [{"charge": 1, "net_spin_μB": 1, "structure_in_HSE06": {"point_group_within_0.04_Å": "1", "in_words": "One Hf has 6 O at 2.00 to 2.07 Å and 2 Al at 2.88 to 2.90 Å, and lies on a site of Al, which in the perfect crystal has 6 neighbours at a mean 1.91 Å. One Ca has 3 O at 2.06 to 2.13 Å, 3 O at 2.34 to 2.40 Å and 2 Al at 2.92 to 2.93 Å, and lies 0.42 Å from a site of Al, which in the perfect crystal has 6 neighbours at a mean 1.91 Å. The host's other largest moves are O by 0.51 Å, O by 0.31 Å and O by 0.31 Å. The largest moments, in μB, are 0.44 on O and 0.40 on O.", "nearest_atoms_Å": ["Hf -0.05 0.01 -1.52", "Ca 0.05 -0.01 1.52", "O -1.03 1.50 -2.42", "O -0.84 -1.61 -2.42", "O 1.75 0.11 -2.43", "O -0.91 1.76 1.99", "O -1.63 0.02 -0.21", "O -1.13 -1.63 2.00", "O 0.79 1.37 -0.21", "O 0.76 -1.40 -0.23", "O 2.11 -0.20 2.01", "Al -2.51 1.42 -1.03", "Al 2.43 1.44 -1.06", "Al 2.40 -1.43 0.55", "Al -0.05 2.79 0.64", "O 3.86 -1.36 1.86"]}, "Bader_charges_and_volumes_in_HSE06": "Hf +2.74 e and 9.2 Å³; Ca +1.55 e and 9.8 Å³; the perfect host's Al +2.59 e and 3.1 Å³; the perfect host's O -1.72 e and 12.0 Å³", "elastic_dipole_eV": {"HSE06": [36.0, 38.1, 36.5, -1.1, -0.6, 2.1], "DD-r²SCAN": [38.5, 40.9, 38.0, -1.2, -0.6, 2.2], "r²SCAN": [35.9, 37.4, 35.4, -0.7, -0.6, 1.8]}, "relaxation_volume_Å3": {"HSE06": 22.9, "DD-r²SCAN": 22.6, "r²SCAN": 22.7}, "relaxation_volume_with_the_Fermi_level_at_the_conduction_band_Å3": {"HSE06": 31.1, "DD-r²SCAN": 30.7, "r²SCAN": 30.7}, "slopes_of_the_formation_energy": {"meV_per_%_of_biaxial_strain": {"(0 0 1)": {"HSE06": -564, "DD-r²SCAN": -610, "r²SCAN": -567}}, "meV_per_%_of_strain_under_uniaxial_stress": {"[1 0 0]": {"HSE06": -186, "DD-r²SCAN": -202, "r²SCAN": -192}, "[0 1 0]": {"HSE06": -179, "DD-r²SCAN": -196, "r²SCAN": -183}, "[1 1 0]": {"HSE06": -228, "DD-r²SCAN": -248, "r²SCAN": -225}}}}, {"charge": 0, "net_spin_μB": 0, "structure_in_HSE06": {"point_group_within_0.1_Å": "3", "in_words": "One Hf has 6 O at 2.01 to 2.06 Å and 3 Al at 2.89 Å, and lies on a site of Al, which in the perfect crystal has 6 neighbours at a mean 1.91 Å. One Ca has 3 O at 2.06 Å, 3 O at 2.35 Å and 3 Al at 2.92 Å, and lies 0.38 Å from a site of Al, which in the perfect crystal has 6 neighbours at a mean 1.91 Å. The host's other largest moves are O by 0.34 Å, O by 0.34 Å and O by 0.34 Å.", "nearest_atoms_Å": ["Hf 0.00 0.00 -1.51", "Ca 0.00 0.00 1.50", "O -0.80 -1.61 -2.41", "O 1.79 0.11 -2.41", "O -0.99 1.49 -2.41", "O -0.88 1.78 2.01", "O -1.11 -1.66 2.01", "O 1.99 -0.13 2.01", "O 0.79 -1.40 -0.21", "O -1.61 0.01 -0.21", "O 0.81 1.39 -0.21", "Al -2.47 1.42 -1.03", "Al 2.47 1.43 -1.02", "Al 0.00 -2.85 -1.02", "Al -0.01 2.80 0.66", "Al -2.42 -1.41 0.66", "Al 2.43 -1.39 0.66"]}, "Bader_charges_and_volumes_in_HSE06": "Hf +2.74 e and 9.2 Å³; Ca +1.53 e and 9.6 Å³", "elastic_dipole_eV": {"HSE06": [40.2, 40.2, 27.7, 0.0, 0.0, 0.0], "DD-r²SCAN": [43.2, 43.2, 28.9, 0.0, 0.0, 0.0], "r²SCAN": [39.8, 39.8, 26.9, 0.0, 0.0, 0.0]}, "relaxation_volume_Å3": {"HSE06": 22.2, "DD-r²SCAN": 22.1, "r²SCAN": 22.1}, "slopes_of_the_formation_energy": {"meV_per_%_of_biaxial_strain": {"(0 0 1)": {"HSE06": -671, "DD-r²SCAN": -725, "r²SCAN": -669}}, "meV_per_%_of_strain_under_uniaxial_stress": {"[1 0 0], [0 1 0], [1 1 0]": {"HSE06": -235, "DD-r²SCAN": -256, "r²SCAN": -236}}}}, {"charge": -1, "net_spin_μB": 1, "structure_in_HSE06": {"point_group_within_0.04_Å": "3", "in_words": "One Hf has 6 O at 2.06 to 2.13 Å, 1 Ca at 2.83 Å and 3 Al at 2.89 Å, and lies on a site of Al, which in the perfect crystal has 6 neighbours at a mean 1.91 Å. One Ca has 3 O at 2.08 Å, 3 O at 2.29 Å, 1 Hf at 2.83 Å and 3 Al at 2.88 Å, and lies 0.16 Å from a site of Al, which in the perfect crystal has 6 neighbours at a mean 1.91 Å. The host's other largest moves are O by 0.30 Å, O by 0.30 Å and O by 0.30 Å. The largest moments, in μB, are 0.62 on Hf.", "nearest_atoms_Å": ["Hf 0.00 0.00 -1.42", "Ca 0.00 0.00 1.42", "O -0.82 -1.69 -2.26", "O 1.87 0.13 -2.26", "O -1.05 1.56 -2.26", "O -0.85 1.76 2.15", "O -1.09 -1.62 2.15", "O 1.95 -0.14 2.15", "O 0.85 -1.46 -0.12", "O -1.69 -0.01 -0.12", "O 0.84 1.47 -0.12", "Al 0.00 2.81 0.78", "Al -2.43 -1.40 0.78", "Al 2.43 -1.40 0.78", "Al -2.46 1.42 -0.91", "Al 2.47 1.42 -0.91", "Al 0.00 -2.85 -0.91"]}, "Bader_charges_and_volumes_in_HSE06": "Hf +2.22 e and 11.0 Å³; Ca +1.49 e and 9.6 Å³", "elastic_dipole_eV": {"HSE06": [48.4, 48.4, 22.9, 0.0, 0.0, 0.0], "DD-r²SCAN": [51.7, 51.7, 24.4, 0.0, 0.0, 0.0], "r²SCAN": [48.0, 48.0, 21.9, 0.0, 0.0, 0.0]}, "relaxation_volume_Å3": {"HSE06": 24.4, "DD-r²SCAN": 24.3, "r²SCAN": 24.3}, "relaxation_volume_with_the_Fermi_level_at_the_conduction_band_Å3": {"HSE06": 16.2, "DD-r²SCAN": 16.3, "r²SCAN": 16.3}, "slopes_of_the_formation_energy": {"meV_per_%_of_biaxial_strain": {"(0 0 1)": {"HSE06": -858, "DD-r²SCAN": -917, "r²SCAN": -856}}, "meV_per_%_of_strain_under_uniaxial_stress": {"[1 0 0], [0 1 0], [1 1 0]": {"HSE06": -301, "DD-r²SCAN": -324, "r²SCAN": -302}}}}], "levels": [{"transition": "(+1/0)", "above_the_valence_band_eV": {"HSE06": 0.7, "DD-r²SCAN": 1.64, "r²SCAN": 0.11}, "growth_of_its_distance_from_the_valence_band_meV_per_GPa": {"HSE06": -4, "DD-r²SCAN": -3, "r²SCAN": -4}, "growth_of_its_distance_from_the_conduction_band_meV_per_GPa": {"HSE06": 55, "DD-r²SCAN": 54, "r²SCAN": 54}}, {"transition": "(0/-1)", "above_the_valence_band_eV": {"HSE06": 7.16, "DD-r²SCAN": 8.25, "r²SCAN": 6.32}, "growth_of_its_distance_from_the_valence_band_meV_per_GPa": {"HSE06": 14, "DD-r²SCAN": 14, "r²SCAN": 14}, "growth_of_its_distance_from_the_conduction_band_meV_per_GPa": {"HSE06": 38, "DD-r²SCAN": 36, "r²SCAN": 36}}], "agreement_of_the_methods": "Each of the defect's volumes and slopes has 3 methods. Of the 17 that aren't close to zero, they agree on every sign, and their range is a median 7% of the largest size. They agree on the order of the charges' volumes.", "series_in_HSE06": {"hydrostatic_pressure": {"volume_change_%": [-1.5, 0.0, 1.5], "pressure_GPa": [3.99, 0.0, -3.74], "band_gap_eV": [8.369, 8.17, 7.973], "charge_+1": {"change_in_formation_energy_meV": [557, 0, -544], "the_same_at_the_conduction_band_meV": [756, 0, -742], "mean_distance_from_Hf_to_its_6_nearest_O_Å": [2.029, 2.036, 2.044], "mean_distance_from_Ca_to_its_3_nearest_O_Å": [2.069, 2.081, 2.093]}, "charge_0": {"change_in_formation_energy_meV": [544, 0, -529], "mean_distance_from_Hf_to_its_6_nearest_O_Å": [2.028, 2.036, 2.043], "mean_distance_from_Ca_to_its_3_nearest_O_Å": [2.044, 2.055, 2.066]}, "charge_-1": {"change_in_formation_energy_meV": [598, 0, -582], "mean_distance_from_Hf_to_its_6_nearest_O_Å": [2.085, 2.094, 2.103], "mean_distance_from_Ca_to_its_6_nearest_O_Å": [2.174, 2.185, 2.197]}, "(+1/0)_above_the_valence_band_eV": [0.691, 0.704, 0.719], "(0/-1)_above_the_valence_band_eV": [7.212, 7.158, 7.105]}, "biaxial_strain_on_(0 0 1)": {"strain_%": [-2.0, -1.0, 0.0, 1.0, 2.0], "stress_GPa": [-13.01, -6.29, 0.0, 5.88, 11.37], "volume_change_per_unit_strain": 1.52, "band_gap_eV": [8.594, 8.408, 8.17, 7.843, 7.519], "rise_of_the_valence_top_beyond_its_mean_slope_meV": [222, 88, 0, -2, -6], "charge_+1": {"change_in_formation_energy_meV": [1378, 658, 0, -557, -1102], "the_same_at_the_conduction_band_meV": [1802, 896, 0, -884, -1753], "mean_distance_from_Hf_to_its_6_nearest_O_Å": [2.019, 2.027, 2.036, 2.045, 2.054], "mean_distance_from_Ca_to_its_3_nearest_O_Å": [2.053, 2.067, 2.081, 2.096, 2.112]}, "charge_0": {"change_in_formation_energy_meV": [1382, 681, 0, -662, -1304], "mean_distance_from_Hf_to_its_6_nearest_O_Å": [2.018, 2.027, 2.036, 2.044, 2.053], "mean_distance_from_Ca_to_its_3_nearest_O_Å": [2.029, 2.042, 2.055, 2.068, 2.082]}, "charge_-1": {"change_in_formation_energy_meV": [1526, 779, 0, -850, -1680], "mean_distance_from_Hf_to_its_6_nearest_O_Å": [2.073, 2.084, 2.094, 2.104, 2.115], "mean_distance_from_Ca_to_its_6_nearest_O_Å": [2.153, 2.169, 2.185, 2.202, 2.22]}, "(+1/0)_above_the_valence_band_eV": [0.707, 0.727, 0.704, 0.599, 0.502], "(0/-1)_above_the_valence_band_eV": [7.303, 7.256, 7.158, 6.97, 6.782]}, "uniaxial_stress_along_[1 0 0]_unless_another_is_named": {"strain_%": [-1.0, 0.0, 1.0], "stress_GPa": [-4.3, 0.0, 4.23], "volume_change_per_unit_strain": 0.53, "band_gap_eV": [8.242, 8.17, 8.053], "rise_of_the_valence_top_beyond_its_mean_slope_meV": [40, 0, 0], "charge_+1": {"direction": ["[0 1 0]", null, "[1 1 0]"], "change_in_formation_energy_meV": [217, 0, -228], "the_same_at_the_conduction_band_meV": [289, 0, -344], "mean_distance_from_Hf_to_its_6_nearest_O_Å": [2.033, 2.036, 2.04], "mean_distance_from_Ca_to_its_3_nearest_O_Å": [2.077, 2.081, 2.087]}, "charge_0": {"change_in_formation_energy_meV": [236, 0, -235], "mean_distance_from_Hf_to_its_6_nearest_O_Å": [2.032, 2.036, 2.039], "mean_distance_from_Ca_to_its_3_nearest_O_Å": [2.05, 2.055, 2.06]}, "charge_-1": {"change_in_formation_energy_meV": [258, 0, -302], "mean_distance_from_Hf_to_its_6_nearest_O_Å": [2.091, 2.094, 2.098], "mean_distance_from_Ca_to_its_6_nearest_O_Å": [2.18, 2.185, 2.192]}, "(+1/0)_above_the_valence_band_eV": [0.722, 0.704, 0.696], "(0/-1)_above_the_valence_band_eV": [7.181, 7.158, 7.091]}}, "run_times": ["HSE06 relaxation and search for lower states of the perfect supercell, in the DFT code (190 atoms): 35 s on one H200.", "HSE06 relaxation and search for lower states, in the DFT code, 3 runs (190 atoms): 28 to 39 s each on one H100.", "HSE06 relaxations and searches for lower states under strain of the perfect supercell, in the DFT code (190 atoms): 43 s on one H100.", "HSE06 relaxations and searches for lower states under strain of the perfect supercell, in the DFT code, 4 runs (190 atoms): 38 to 74 s each on one H200.", "HSE06 relaxations and searches for lower states under strain, in the DFT code, 3 runs (190 atoms): 161 to 239 s each on one H100.", "DD-r²SCAN relaxation and search for lower states of the perfect supercell, in the DFT code (190 atoms): 36 s on one H200.", "DD-r²SCAN relaxation and search for lower states, in the DFT code, 3 runs (190 atoms): 40 to 60 s each on one H100.", "r²SCAN relaxation and search for lower states of the perfect supercell, in the DFT code (190 atoms): 118 s on 8 vCPUs (AMD EPYC).", "r²SCAN relaxation and search for lower states, in the DFT code, 3 runs (190 atoms): 245 to 313 s each on 8 vCPUs (AMD EPYC 9755)."]}